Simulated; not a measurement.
{"formula": "Ba2Ca2Sb2F", "space_group": "I4/mmm", "property": "orbital make-up of the electronic states", "method": {"name": "r²SCAN+rVV10, with Löwdin's projections of the states", "program": "our DFT code", "known_error": "In our tests on 61 crystals, our DFT code and VASP agreed within 0.05 eV on a centre and 1 point on a share nine times in ten, but another choice of orbitals often changes a share by 10 to 60% of itself, and typically moves a centre by 0.1 eV, or by 0.3 for an early metal's d and 0.7 for a metal's p."}, "notes": ["Our DFT code projects the states on free atoms' orbitals, made orthogonal by Löwdin's method, and our own script averages over energy, so counts and shares are approximate.", "A shell's centre is the mean energy of the middle 80% of its filled states, over all its element's atoms, and its marks are the means around their 10% and 90% points. Its count includes its share of the bonds, so a formally empty shell has one too.", "What a shell has below the lowest energy that is counted, as in the 2s bands of N, O and F, is left out, so its count can be short.", "Energies are from the Fermi level, and states are counted down to −12 eV, or −17 for Ba 5p and Sb 5s. A shell may have gaps between its marks, so its centre is a mean and needn't be a level. Weight in a distant band can pull a mark far out, and the centre too.", "Densities of states are of both spins, and are converged to about 5%, except beside narrow peaks and in dips. Those at the Fermi level are averaged over about 0.1 eV, so beside a steep edge they take in its tail.", "The rest of the states lies in shells that aren't named, such as most elements' outer s, or in no orbital, as between the atoms. Most metals' empty p shells aren't projected on, so their neighbours' counts and shares take in part of that weight.", "The empty d shells of Ba and Ca are projected on for the shares, and not for the counts.", "The d shells of Ba and Ca are wide enough to take in part of the neighbours' states, so their weight at the Fermi level can be too high.", "These states are calculated without spin–orbit coupling, which would split Ba 5p and Sb 5p.", "The remaining notes are on the crystal's structure and ground state.", "r²SCAN+rVV10 can give a metal moments that are too large, or that the real one lacks, and can choose the wrong order."], "values": {"filled_shells": {"Ba 5p": {"electrons_per_atom": 6.0, "centre_eV": -14.51, "lower_mark_eV": -14.7, "upper_mark_eV": -14.3}, "Sb 5s": {"electrons_per_atom": 1.8, "centre_eV": -9.45, "lower_mark_eV": -9.8, "upper_mark_eV": -9.0}, "Sb 5p": {"electrons_per_atom": 4.9, "centre_eV": -2.61, "lower_mark_eV": -3.5, "upper_mark_eV": -1.9}, "F 2p": {"electrons_per_atom": 5.8, "centre_eV": -8.66, "lower_mark_eV": -9.0, "upper_mark_eV": -8.4}}, "states_at_the_fermi_level_per_eV_per_atom": 0.52, "mean_states_per_eV_per_atom_in_ranges_from_the_fermi_level": {"−1.5 to 0 eV": 0.093, "−0.3 to 0 eV": 0.41, "0 to 0.3 eV": 0.25, "0 to 1.5 eV": 0.8}, "shares_at_the_fermi_level_percent": {"Ba 5d": 78, "Ca 3d": 6, "Sb 5p": 3, "the rest": 12}, "states_at_the_fermi_level_per_eV_per_atom_of_its_element": {"Ba 5d": 1.41, "Ca 3d": 0.1, "Sb 5s": 0.004, "Sb 5p": 0.056, "F 2p": 0.011}}, "structure": {"cell": {"a": 4.865, "c": 18.109}, "sites": [["Ba", "4e", 0, 0, 0.1794], ["Ca", "4c", 0, 0.5, 0], ["Sb", "4e", 0, 0, 0.3803], ["F", "2a", 0, 0, 0]], "relaxed_in": "r²SCAN+rVV10", "starting_structure": "a guess, made by putting other elements into another crystal's structure, and relaxing or resizing it with learned potentials"}, "ground_state": {"method": "r²SCAN+rVV10", "program": "our DFT code", "energy_above_hull_meV_per_atom": 21, "magnetic_order": "ferromagnetic", "kind_of_order_is_decided_in_this_method": false}, "notes_on_the_results": {"notes": ["Within 1.5 eV of the Fermi level the density of states, per eV and atom and averaged over about 0.1 eV, is highest (1.36) at +1.45 eV. Unaveraged, it is under 0.002, as in a gap or a very light band, from about −1.52 to −0.82 eV."]}, "run_times": {"this_property": ["Our DFT code, r²SCAN+rVV10 single point with density of states, 2 runs (7 atoms, 8×8×8 k-mesh, 14×14×14 k-mesh for the density of states, spin-polarised): 49 to 56 s each on 16 vCPUs (AMD EPYC).", "Of these, the runs added for the analysis of the shells (methods run: r²SCAN+rVV10) used 13 vCPU-minutes.", "Of these, the runs added for the analysis of the Fermi level (methods run: r²SCAN+rVV10) used 15 vCPU-minutes.", "A calculation may also rest on runs that weren't added for it."]}}